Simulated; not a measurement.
{"subject": "Diffusion of O as an interstitial along the coincidence interface of C54 TiSi2(001) with N-terminated wurtzite AlN(000-1)", "series": ["Interstitials diffusing along the coincidence interface of C54 TiSi2(001) with N-terminated wurtzite AlN(000-1), in which the moving element changes", "Diffusion of O as an interstitial along interfaces of TiSi2 (C54), in which the liner or cap changes"], "method": "Plane-wave PAW r²SCAN, at a cutoff of 540 eV, with no spin–orbit coupling, zero-point energy, tunnelling or entropy. The periodic cell has 153 sites and one defect, 9.5 Å from its images. Its size is fixed, as are the atoms at its second interface, 15.0 Å away through the TiSi2 and 10.1 Å on the other side. The perfect crystal's cell has 96 sites, and meshes that are about as dense. A learned potential proposed the defect's forms and the hops between them, some of several atoms at once, from 4.5 Å into the TiSi2, where heights are negative, to 1.0 Å beyond the interface. The guest wasn't tried on the sites of the AlN or inside that, where it may lie lower. An optimiser of ours then relaxed on r²SCAN's forces the forms that might be lowest, and the forms and saddles of the lowest routes, aiming at 0.03 eV/Å, on 6 k-points and with a Gaussian smearing of 0.25 eV. Those runs had no spin. Hops in which atoms pass from site to site in a ring round the cell, or that take an antisite about half its width from the rest of the defect, were left out. Each relaxed hop was traced from end to end, in steps that move no atom by more than about 1 Å, so a short one may have no points but its ends and its top. No frequencies were calculated. Each energy is a single point on 28 k-points, with a search for lower electronic states, extrapolated from a smearing of 0.15 eV. There the program solves a few k-points and interpolates to the rest, and the search's trials take a coarser mesh. The other methods are such single points on r²SCAN's deciding structures, on 28 k-points, scaled to their own volume of TiSi2: PBEsol (510 eV, lengths × 0.996) and RPBE (510 eV, lengths × 1.0114). Lengths, charges and moments are r²SCAN's. A route is a chain of hops that carries O on without end, at least partly along the named direction, and its migration barrier is its highest point over that defect's lowest form. Each migration barrier counts from the lowest state in its own cell, so where the interface binds the mover it can have a higher one than the crystal and still carry more.", "known_errors": "In random cases without a gap, a second search, twice as hard and on another potential, changed the easiest direction's value by 0.03 eV on average (2% of the mean value), and by over 0.1 eV in 4 of 32, and the other direction's by 0.02 eV on average (1% of the mean value), and by over 0.1 eV in 3 of 32. In tests, mostly of metals' grain boundaries, a new search in a cell of about twice the area changed the easiest direction's value by 0.15 eV on average (8% of the mean value), and by over 0.1 eV in 7 of 12, and the other direction's by 0.13 eV on average (6% of the mean value), and by over 0.1 eV in 3 of 11. One ordered boundary or interface at 0 K isn't a real one, which is more disordered and has many routes.", "lab_check": "This sort missed its lab check, of activation energies along wires' interfaces. Differences between liners or caps were off by 0.39 eV, or 128% of their measured size. Real liners and caps are often amorphous, and ours are crystals.", "clean_interface": {"method": "r²SCAN", "surface_cells_of_wire_and_partner": [4, 9], "angle_between_their_shortest_lattice_vectors_deg": 0.1, "wire_strain_percent": 0, "partner_principal_strains_percent": [2.5, 1.9], "wire_thickness_A": 15.0, "partner_thickness_A": 10.2, "wire_atoms_in_a_full_layer": 12, "wire_atoms_added_at_the_interface": -3, "wires_outer_layers": [{"atoms": 9, "spacing_from_the_partners_first_layer_A": 1.87}], "pairs_across_the_interface": {"Si-Al": {"shortest_A": 2.66, "within_2.78_A": {"pairs_per_nm2": 6.4, "mean_A": 2.73}}, "Si-N": {"shortest_A": 1.81, "within_2.18_A": {"pairs_per_nm2": 7.6, "mean_A": 1.86}}, "Ti-Al": {"shortest_A": 2.98, "within_3.37_A": {"pairs_per_nm2": 11.4, "mean_A": 3.1}}, "Ti-N": {"shortest_A": 2.06, "within_2.77_A": {"pairs_per_nm2": 3.8, "mean_A": 2.1}}}, "work_of_parting_one_layer_within_the_wire_J_m2": 2.98, "found_by": "learned potentials' searches over translations and the number of the wire's formula units, with the lowest forms relaxed in r²SCAN. The orientation and termination were chosen, and the interface was kept sharp.", "antisites": "Unlike atoms of the wire have changed places beside the clean interface, so some may lie on the other element's sites. Sites here are named by their atoms in the clean cell. So a guest or vacancy in such an atom's place is really on the other sublattice, and its binding includes that antisite's removal, while the other element in its place restores the crystal's order."}, "in_the_perfect_crystal": [{"defect": "O as an interstitial", "searched": {"PET-MAD": {"starts": 45, "forms": 6, "paths": 210}, "r²SCAN": {"forms": 4, "paths": 4, "further_tops_looked_at": 14}}, "forms": [{"form": "A", "O": {"neighbours_A": {"Si": [1.75, 1.76], "Ti": [1.94]}, "next_atom_beyond_those_A": 2.35, "Voronoi_volume_A3": 9.5, "Bader_charge_e": -1.71}, "over_the_lowest_form_eV": {"r²SCAN": 0.0}}, {"form": "B", "O": {"neighbours_A": {"Si": [1.68, 1.68]}, "next_atom_beyond_those_A": 2.24, "Voronoi_volume_A3": 9.8, "Bader_charge_e": -1.77}, "over_the_lowest_form_eV": {"r²SCAN": 0.04}}, {"form": "C", "O": {"neighbours_A": {"Si": [1.77, 1.79], "Ti": [1.97, 2.0]}, "next_atom_beyond_those_A": 2.73, "Voronoi_volume_A3": 9.6, "Bader_charge_e": -1.69}, "over_the_lowest_form_eV": {"r²SCAN": 0.13}}, {"form": "D", "O": {"neighbours_A": {"Si": [1.65], "Ti": [1.86]}, "next_atom_beyond_those_A": 2.32, "Voronoi_volume_A3": 9.9, "Bader_charge_e": -1.52}, "over_the_lowest_form_eV": {"r²SCAN": 0.37}}], "main_hops": [{"hop": 1, "between_forms": ["C", "C"], "atoms_that_move_A": [["O", 1.17]], "O_at_the_top": {"neighbours_A": {"Si": [1.77, 1.79], "Ti": [1.97, 2.0]}, "next_atom_beyond_those_A": 2.73, "Voronoi_volume_A3": 9.6, "Bader_charge_e": -1.69}, "top": "Its higher end, as no barrier was found between the two.", "top_over_its_two_ends_eV": {"r²SCAN": [0.0, 0.0]}, "top_over_the_lowest_form_eV": {"r²SCAN": 0.13}}, {"hop": 2, "between_forms": ["C", "D"], "atoms_that_move_A": [["O", 0.96]], "O_at_the_top": {"neighbours_A": {"Si": [1.66], "Ti": [1.87, 2.08]}, "next_atom_beyond_those_A": 2.36, "Voronoi_volume_A3": 10.0, "Bader_charge_e": -1.52}, "top_over_its_two_ends_eV": {"r²SCAN": [0.33, 0.09]}, "top_over_the_lowest_form_eV": {"r²SCAN": 0.46}}], "lowest_route_in_any_direction": {"hops_in_a_repeat": 6, "repeat_A": 4.78, "highest_hop": 2, "migration_barrier_eV": {"r²SCAN": 0.46, "PBEsol": 0.36, "RPBE": 0.35}}}], "at_the_interface": [{"defect": "O as an interstitial", "searched": {"PET-MAD": {"starts": 224, "forms": 80, "paths": 783}, "r²SCAN": {"forms": 22, "paths": 14, "further_tops_looked_at": 47}}, "forms": [{"form": "A", "O": {"height_A": -1.06, "neighbours_A": {"Si": [1.69], "Ti": [2.0, 2.05, 2.09]}, "next_atom_beyond_those_A": 2.55, "Voronoi_volume_A3": 10.6, "Bader_charge_e": -1.55}, "over_the_lowest_form_eV": {"r²SCAN": 0.0}}, {"form": "B", "O": {"height_A": -1.02, "neighbours_A": {"Si": [1.7], "Ti": [2.0, 2.04, 2.12]}, "next_atom_beyond_those_A": 2.53, "Voronoi_volume_A3": 10.4, "Bader_charge_e": -1.57}, "over_the_lowest_form_eV": {"r²SCAN": 0.1}}, {"form": "C", "O": {"height_A": -1.1, "neighbours_A": {"Si": [1.8, 1.84], "Ti": [2.07, 2.1]}, "next_atom_beyond_those_A": 2.6, "Voronoi_volume_A3": 11.1, "Bader_charge_e": -1.65}, "over_the_lowest_form_eV": {"r²SCAN": 0.48}}, {"form": "D", "O": {"height_A": -1.88, "neighbours_A": {"Si": [1.69, 1.74]}, "next_atom_beyond_those_A": 2.19, "Voronoi_volume_A3": 13.5, "Bader_charge_e": -1.71}, "over_the_lowest_form_eV": {"r²SCAN": 0.54}}, {"form": "E", "O": {"height_A": -1.01, "neighbours_A": {"Si": [1.69, 1.71], "Ti": [2.05]}, "next_atom_beyond_those_A": 2.58, "Voronoi_volume_A3": 11.2, "Bader_charge_e": -1.7}, "over_the_lowest_form_eV": {"r²SCAN": 0.99}}, {"form": "F", "O": {"height_A": -1.87, "neighbours_A": {"Si": [1.68, 1.73]}, "next_atom_beyond_those_A": 2.23, "Voronoi_volume_A3": 13.6, "Bader_charge_e": -1.71}, "atoms_between_sites": ["O", "Si", "Si"], "host_atoms_well_off_their_sites": 2, "over_the_lowest_form_eV": {"r²SCAN": 1.05}}, {"form": "G", "O": {"height_A": -0.88, "neighbours_A": {"Si": [1.71, 1.72], "Ti": [1.99]}, "next_atom_beyond_those_A": 2.56, "Voronoi_volume_A3": 10.5, "Bader_charge_e": -1.7, "moment_muB": 0.02}, "atoms_between_sites": ["O", "Si"], "host_atoms_well_off_their_sites": 1, "over_the_lowest_form_eV": {"r²SCAN": 1.2}}], "main_hops": [{"hop": 1, "between_forms": ["E", "G"], "atoms_that_move_A": [["Si", 0.82]], "Si_at_the_top": {"height_A": -0.76, "neighbours_A": {"O": [1.69], "N": [1.78]}, "next_atom_beyond_those_A": 2.48, "Voronoi_volume_A3": 13.7, "Bader_charge_e": 1.09}, "top_over_its_two_ends_eV": {"r²SCAN": [0.44, 0.23]}, "top_over_the_lowest_form_eV": {"r²SCAN": 1.43}}, {"hop": 2, "between_forms": ["B", "G"], "atoms_that_move_A": [["O", 1.82]], "O_at_the_top": {"height_A": -1.11, "neighbours_A": {"Si": [1.69], "Ti": [1.93]}, "next_atom_beyond_those_A": 2.24, "Voronoi_volume_A3": 11.1, "Bader_charge_e": -1.55}, "top_over_its_two_ends_eV": {"r²SCAN": [1.41, 0.31]}, "top_over_the_lowest_form_eV": {"r²SCAN": 1.51}}, {"hop": 3, "between_forms": ["D", "C"], "atoms_that_move_A": [["O", 2.2]], "O_at_the_top": {"height_A": -1.44, "neighbours_A": {"Si": [1.62], "Ti": [1.92]}, "next_atom_beyond_those_A": 2.62, "Voronoi_volume_A3": 14.3, "Bader_charge_e": -1.52}, "top_over_its_two_ends_eV": {"r²SCAN": [1.0, 1.06]}, "top_over_the_lowest_form_eV": {"r²SCAN": 1.54}}, {"hop": 4, "between_forms": ["F", "C"], "atoms_that_move_A": [["O", 2.17]], "O_at_the_top": {"height_A": -1.55, "neighbours_A": {"Si": [1.66, 2.0], "Ti": [2.1]}, "next_atom_beyond_those_A": 2.65, "Voronoi_volume_A3": 13.2, "Bader_charge_e": -1.64}, "top_over_its_two_ends_eV": {"r²SCAN": [0.5, 1.08]}, "top_over_the_lowest_form_eV": {"r²SCAN": 1.55}}], "lowest_route_along_[110]": {"hops_in_a_repeat": 8, "repeat_A": {"[110]": 4.72, "the normal to [110]": 8.26}, "highest_hop": 4, "migration_barrier_eV": {"r²SCAN": 1.55, "PBEsol": 1.55, "RPBE": 1.3}}, "lowest_route_along_the_normal_to_[110]": {"hops_in_a_repeat": 8, "repeat_A": {"[110]": 4.72, "the normal to [110]": 8.26}, "highest_hop": 4, "migration_barrier_eV": {"r²SCAN": 1.55, "PBEsol": 1.55, "RPBE": 1.3}}}], "result": {"in the perfect crystal": {"migration_barrier_eV": {"r²SCAN": 0.46, "PBEsol": 0.36, "RPBE": 0.35}}, "along [110]": {"migration_barrier_eV": {"r²SCAN": 1.55, "PBEsol": 1.55, "RPBE": 1.3}}, "along the normal to [110]": {"migration_barrier_eV": {"r²SCAN": 1.55, "PBEsol": 1.55, "RPBE": 1.3}}, "segregation_energy_eV_negative_if_bound": {"r²SCAN": -2.88, "PBEsol": -2.74, "RPBE": -2.67}, "easiest_top_over_the_lowest_state_in_the_perfect_crystal_eV": {"r²SCAN": -1.32, "PBEsol": -1.19, "RPBE": -1.37}, "easiest_direction_less_the_perfect_crystal_eV": {"r²SCAN": 1.09, "PBEsol": 1.19, "RPBE": 0.95}, "agreement": "The methods agree on the sign. In r²SCAN, PBEsol and RPBE the migration barrier is higher along the interface. They span 0.24 eV, or 20% of the largest.", "with_the_segregation_energy_counted": {"about": "That difference plus the segregation energy is the change in the activation energy of the flux that this defect carries, while it's dilute and in equilibrium with the perfect crystal. A strongly bound one soon fills its sites, and then gains less. Another defect may carry more.", "easiest_direction_less_the_perfect_crystal_eV": {"r²SCAN": -1.79, "PBEsol": -1.55, "RPBE": -1.72}, "agreement": "The methods agree on the sign. In r²SCAN, PBEsol and RPBE that flux has a lower activation energy along the interface. They span 0.24 eV, or 13% of the largest."}, "log10_rates": {"about": "The common logarithm of (kT/h) exp(−E/kT), per second, with that migration barrier as E. The prefactor is assumed, and entropies and correlation are left out, so it may be off by a few powers of ten. It's for a defect that is already there.", "at_100_C": {"easiest direction": {"r²SCAN": -8.0, "PBEsol": -8.0, "RPBE": -4.7, "spread": 3.3}, "perfect crystal": {"r²SCAN": 6.7, "PBEsol": 8.0, "RPBE": 8.2, "spread": 1.5}}, "at_400_C": {"easiest direction": {"r²SCAN": 1.5, "PBEsol": 1.5, "RPBE": 3.4, "spread": 1.9}, "perfect crystal": {"r²SCAN": 9.7, "PBEsol": 10.5, "RPBE": 10.5, "spread": 0.8}}}}, "structures": {"of": "O as an interstitial, at the interface, relaxed in r²SCAN", "cell_A": [[9.5153, 0.0, 0.0], [4.7153, 8.2648, 0.0], [1.3035, 1.5472, 25.1302]], "interface_at_z_A": 12.57, "symbols": "Ti Si Si Ti Si Si Ti Si Si Ti Si Si N N N N N N N N N Al Al Al Al Al Al Al Al Al Ti Si Si Ti Si Si Ti Si Si Ti Si Si Ti Si Si Ti Si Si Ti Si Si Ti Si Si Ti Si Si Ti Si Si Ti Si Si Ti Si Si Ti Si Si Ti Si Si Ti Si Si Ti Si Si Ti Si Si Ti Si Si Ti Si Si Ti Si Si Ti Si Si Ti Si Ti Si Si Si N N N N N N N N N Al Al Al Al Al Al Al Al Al N N N N N N N N N Al Al Al Al Al Al Al Al Al N N N N N N N N N Al Al Al Al Al Al Al Al Al O", "lowest_form_A": [[10.91, 2.66, 24.01], [6.07, 8.25, 24.02], [8.46, 9.47, 23.87], [6.25, 2.65, 23.95], [11.07, 8.27, 23.99], [13.36, 9.54, 24.12], [13.3, 6.86, 24.0], [3.76, 4.09, 23.59], [6.24, 5.48, 23.87], [8.53, 6.82, 24.01], [8.57, 3.92, 23.98], [10.75, 5.46, 23.88], [9.99, 7.76, 20.85], [8.43, 5.04, 20.83], [6.84, 2.28, 20.96], [6.82, 7.77, 20.88], [5.26, 5.02, 20.75], [3.68, 2.25, 20.75], [13.16, 7.75, 20.98], [11.58, 5.03, 20.73], [10.03, 2.28, 20.96], [10.04, 5.92, 21.36], [8.44, 3.24, 21.49], [11.55, 8.68, 21.51], [6.82, 5.91, 21.4], [5.18, 3.23, 21.4], [8.42, 8.72, 21.41], [13.19, 5.83, 21.39], [11.7, 3.24, 21.38], [14.78, 8.69, 21.55], [13.2, 7.34, 1.08], [6.01, 5.96, 0.98], [1.39, 0.48, 0.95], [8.43, 7.35, 0.93], [10.79, 5.95, 0.98], [6.1, 0.47, 0.99], [10.84, 3.21, 0.84], [3.64, 1.82, 0.88], [3.73, 4.61, 0.94], [6.08, 3.22, 0.94], [8.45, 1.82, 0.99], [8.49, 4.62, 0.96], [6.03, 7.37, 3.1], [6.08, 4.62, 3.1], [8.38, 5.98, 3.09], [10.8, 7.35, 3.1], [10.85, 4.58, 3.06], [3.64, 5.92, 3.13], [3.68, 3.21, 3.06], [3.72, 0.51, 3.07], [6.02, 1.84, 3.08], [8.43, 3.24, 3.1], [8.48, 0.5, 3.13], [1.27, 1.85, 3.06], [4.87, 5.31, 5.24], [7.22, 3.93, 5.22], [7.27, 6.73, 5.23], [9.62, 5.31, 5.19], [2.46, 3.9, 5.21], [12.02, 6.71, 5.2], [2.5, 1.19, 5.22], [9.57, 8.06, 5.2], [4.91, 2.59, 5.2], [7.25, 1.2, 5.21], [4.82, 8.06, 5.24], [9.67, 2.57, 5.21], [7.2, 5.34, 7.36], [7.23, 2.57, 7.36], [9.59, 3.95, 7.32], [12.02, 5.33, 7.31], [2.52, 2.62, 7.38], [4.79, 3.88, 7.36], [4.8, 1.21, 7.32], [9.57, 6.71, 7.32], [11.96, 8.07, 7.3], [9.63, 1.18, 7.38], [4.88, 6.74, 7.37], [7.18, 8.08, 7.39], [6.1, 3.37, 9.55], [8.33, 1.78, 9.45], [8.46, 4.68, 9.4], [10.69, 3.24, 9.49], [3.59, 2.15, 10.08], [3.78, 4.72, 9.52], [8.41, 7.39, 9.57], [10.8, 6.05, 9.32], [10.72, 8.83, 9.3], [13.16, 7.38, 9.51], [6.02, 6.12, 9.55], [6.01, 8.69, 9.6], [8.38, 3.18, 11.51], [5.48, 2.55, 11.8], [9.49, 0.67, 11.58], [11.68, 8.71, 11.52], [9.05, 8.61, 11.72], [9.85, 5.68, 11.54], [11.97, 3.55, 11.84], [12.58, 5.9, 11.68], [7.28, 5.55, 11.56], [10.0, 5.87, 13.63], [8.45, 3.13, 13.61], [11.64, 8.61, 13.64], [6.81, 5.89, 13.36], [5.29, 3.09, 13.52], [8.46, 8.64, 13.47], [3.68, 5.91, 13.45], [2.2, 3.15, 13.57], [5.28, 8.67, 13.36], [10.07, 7.69, 14.08], [8.42, 4.95, 14.04], [6.93, 2.16, 14.09], [6.84, 7.72, 13.92], [5.26, 4.96, 13.97], [3.73, 2.18, 14.11], [13.23, 7.74, 14.04], [11.6, 5.02, 14.11], [10.05, 2.23, 14.02], [10.01, 7.74, 15.98], [8.41, 4.98, 15.96], [6.88, 2.22, 15.99], [6.84, 7.74, 15.86], [5.27, 4.97, 15.89], [3.71, 2.21, 15.98], [13.23, 7.74, 15.95], [11.63, 4.99, 15.98], [10.06, 2.21, 15.93], [10.0, 5.91, 16.48], [8.46, 3.14, 16.5], [11.62, 8.65, 16.51], [6.84, 5.92, 16.47], [5.3, 3.14, 16.5], [8.42, 8.63, 16.5], [3.7, 5.92, 16.5], [2.11, 3.14, 16.5], [5.27, 8.66, 16.52], [10.01, 5.92, 18.37], [8.46, 3.15, 18.43], [11.61, 8.67, 18.44], [6.84, 5.94, 18.37], [5.29, 3.16, 18.38], [8.41, 8.65, 18.39], [13.2, 5.94, 18.38], [11.61, 3.15, 18.38], [14.76, 8.68, 18.43], [10.01, 7.75, 18.94], [8.43, 5.01, 18.93], [6.87, 2.25, 19.0], [6.83, 7.75, 18.98], [5.27, 5.0, 18.9], [3.69, 2.24, 18.89], [13.19, 7.75, 19.02], [11.6, 5.01, 18.87], [10.04, 2.25, 19.01], [10.32, 3.68, 11.51]], "top_of_the_easiest_route_A": [[10.91, 2.66, 24.01], [6.07, 8.25, 24.02], [8.46, 9.47, 23.87], [6.25, 2.65, 23.95], [11.07, 8.27, 23.99], [13.36, 9.54, 24.12], [13.3, 6.86, 24.0], [3.76, 4.09, 23.59], [6.24, 5.48, 23.87], [8.53, 6.82, 24.01], [8.57, 3.92, 23.98], [10.75, 5.46, 23.88], [9.99, 7.76, 20.85], [8.43, 5.04, 20.83], [6.84, 2.28, 20.96], [6.82, 7.77, 20.88], [5.26, 5.02, 20.75], [3.68, 2.25, 20.75], [13.16, 7.75, 20.98], [11.58, 5.03, 20.73], [10.03, 2.28, 20.96], [10.04, 5.92, 21.36], [8.44, 3.24, 21.49], [11.55, 8.68, 21.51], [6.82, 5.91, 21.4], [5.18, 3.23, 21.4], [8.42, 8.72, 21.41], [13.19, 5.83, 21.39], [11.7, 3.24, 21.38], [14.78, 8.69, 21.55], [13.2, 7.34, 1.08], [6.02, 5.95, 0.98], [1.4, 0.48, 0.94], [8.43, 7.34, 0.93], [10.8, 5.95, 0.99], [6.1, 0.47, 0.99], [10.84, 3.21, 0.84], [3.65, 1.82, 0.89], [3.74, 4.6, 0.94], [6.08, 3.22, 0.94], [8.45, 1.81, 0.99], [8.5, 4.61, 0.95], [6.05, 7.36, 3.09], [6.11, 4.61, 3.1], [8.41, 5.97, 3.09], [10.82, 7.34, 3.11], [10.87, 4.57, 3.06], [3.66, 5.92, 3.13], [3.71, 3.2, 3.07], [3.76, 0.5, 3.06], [6.04, 1.83, 3.09], [8.45, 3.23, 3.1], [8.5, 0.5, 3.13], [1.29, 1.84, 3.06], [4.89, 5.29, 5.23], [7.24, 3.92, 5.24], [7.29, 6.7, 5.22], [9.65, 5.29, 5.2], [2.48, 3.9, 5.22], [12.05, 6.68, 5.23], [2.53, 1.18, 5.2], [9.59, 8.05, 5.21], [4.94, 2.59, 5.22], [7.29, 1.19, 5.22], [4.85, 8.04, 5.22], [9.7, 2.56, 5.2], [7.26, 5.33, 7.39], [7.27, 2.56, 7.36], [9.66, 3.92, 7.34], [12.08, 5.29, 7.38], [2.58, 2.6, 7.36], [4.84, 3.9, 7.39], [4.85, 1.19, 7.34], [9.66, 6.69, 7.3], [12.02, 8.05, 7.32], [9.66, 1.18, 7.33], [4.89, 6.71, 7.34], [7.21, 8.05, 7.35], [6.17, 3.42, 9.56], [8.38, 1.82, 9.44], [8.59, 4.64, 9.46], [10.77, 3.13, 9.51], [3.58, 1.86, 9.65], [3.78, 4.56, 9.74], [8.47, 7.38, 9.49], [10.83, 6.02, 9.38], [10.81, 8.8, 9.31], [13.22, 7.39, 9.54], [6.03, 6.15, 9.48], [6.03, 8.73, 9.46], [8.47, 3.19, 11.56], [5.58, 2.66, 11.81], [9.61, 0.82, 11.56], [11.78, 8.85, 11.53], [9.14, 8.83, 11.66], [9.83, 5.75, 11.58], [11.38, 3.73, 11.79], [12.53, 5.93, 11.69], [7.14, 5.27, 11.78], [9.94, 5.95, 13.67], [8.47, 3.13, 13.66], [11.64, 8.63, 13.63], [6.77, 5.82, 13.47], [5.26, 3.12, 13.54], [8.44, 8.68, 13.39], [3.64, 5.91, 13.45], [2.11, 3.19, 13.5], [5.29, 8.66, 13.35], [10.04, 7.76, 14.08], [8.42, 4.94, 14.1], [6.92, 2.18, 14.09], [6.85, 7.72, 13.89], [5.19, 4.96, 14.03], [3.66, 2.22, 14.04], [13.22, 7.75, 14.03], [11.54, 5.05, 14.09], [10.04, 2.21, 14.05], [10.0, 7.78, 15.98], [8.4, 4.98, 16.0], [6.86, 2.23, 15.99], [6.84, 7.74, 15.84], [5.23, 4.99, 15.93], [3.67, 2.23, 15.93], [13.22, 7.74, 15.94], [11.6, 5.0, 15.98], [10.05, 2.21, 15.95], [9.99, 5.93, 16.47], [8.45, 3.14, 16.51], [11.61, 8.67, 16.51], [6.83, 5.92, 16.48], [5.28, 3.14, 16.49], [8.4, 8.66, 16.49], [3.67, 5.93, 16.5], [2.09, 3.16, 16.5], [5.27, 8.66, 16.52], [10.0, 5.94, 18.37], [8.45, 3.16, 18.43], [11.6, 8.68, 18.43], [6.83, 5.94, 18.37], [5.28, 3.16, 18.38], [8.4, 8.67, 18.38], [13.19, 5.95, 18.39], [11.6, 3.16, 18.38], [14.76, 8.68, 18.43], [10.0, 7.76, 18.94], [8.43, 5.01, 18.92], [6.86, 2.25, 19.0], [6.83, 7.76, 18.98], [5.26, 5.01, 18.89], [3.68, 2.24, 18.9], [13.18, 7.76, 19.02], [11.59, 5.02, 18.87], [10.03, 2.25, 19.01], [7.17, 6.74, 11.02]]}, "run_times": ["search for forms and paths on the learned potential PET-MAD (154 atoms): 4,682 s on 16 vCPUs (Intel Xeon).", "r²SCAN relaxations of forms, paths and saddles in the DFT code, 66 runs (97 to 154 atoms): 82 to 3,820 s each on 8 vCPUs (AMD EPYC, AMD EPYC 9755, Intel Xeon).", "search for forms and paths on the learned potential PET-MAD, 21 runs (97 to 154 atoms): 3 to 2,660 s each on 8 vCPUs (AMD EPYC, Intel Xeon).", "r²SCAN single point, with a search for lower electronic states, in the DFT code, 11 runs (154 atoms): 44 to 72 s each on one H100.", "PBEsol stresses of the perfect crystal, for its lattice, in the DFT code (6 atoms): 76 s on 16 vCPUs (AMD EPYC).", "PBEsol single point, with a search for lower electronic states, in the DFT code, 3 runs (154 atoms): 24 to 29 s each on one H100.", "RPBE stresses of the perfect crystal, for its lattice, in the DFT code (6 atoms): 59 s on 16 vCPUs (AMD EPYC).", "RPBE single point, with a search for lower electronic states, in the DFT code, 3 runs (154 atoms): 23 to 24 s each on one H100.", "r²SCAN single point, with a search for lower electronic states, in the DFT code (153 atoms): 1,413 s on 16 vCPUs (Intel Xeon).", "PBEsol single point, with a search for lower electronic states, in the DFT code (153 atoms): 344 s on 16 vCPUs (AMD EPYC).", "RPBE single point, with a search for lower electronic states, in the DFT code (153 atoms): 238 s on 16 vCPUs (AMD EPYC).", "r²SCAN single point, with a search for lower electronic states, in the DFT code, 6 runs (96 to 97 atoms): 413 to 865 s each on 8 vCPUs (AMD EPYC, Intel Xeon).", "PBEsol single point, with a search for lower electronic states, in the DFT code, 4 runs (96 to 97 atoms): 175 to 594 s each on 8 vCPUs (AMD EPYC, Intel Xeon).", "RPBE single point, with a search for lower electronic states, in the DFT code, 4 runs (96 to 97 atoms): 171 to 741 s each on 8 vCPUs (AMD EPYC, Intel Xeon)."]}